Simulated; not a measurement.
{"film": "amorphous In–Ga–Zn oxide (In:Ga:Zn = 5:1:6)", "defect": "one H in an oxygen vacancy", "series": "Single H atoms in oxygen vacancies in amorphous In–Ga–Zn oxide (In:Ga:Zn = 5:1:6), from site to site", "method": "Plane-wave PAW DFT in our DFT code, at the one k-point (¼, ¼, ¼) and at the film's own fixed lattice. r²SCAN found the structures, with the middle of a smooth cutoff at 330 eV in the searches and then at 540 eV. HSE06, DD-PBE0 and HISS are single points at those structures, at 510 eV. DD-PBE0 has 1/ε∞ = 0.256 of exact exchange, by the film's calculated ε∞, and HISS is a double range-separated hybrid. An even number of electrons was relaxed without spin, and then tested for a lower magnetic state in r²SCAN, but in the hybrids only at saddles with a narrow gap. \"HSE06, relaxed\" is no single point, but has each structure converged again in HSE06. At each charge DFT relaxed starting structures about the site, and for a full shell that stayed there a learned potential proposed more. The lowest form at the site was taken, which needn't be the lowest in the cell. Where hops were searched, it then settled, step by step, into any lower minimum that it reaches with its electrons kept, either over less than 0.2 eV or, if that minimum is no hop away, by a way no higher than its lowest hop. Values are for the settled form unless they say otherwise. Only forms with the H on metal were searched, and a hydroxyl beside trapped electrons may lie lower. Further electrons count as the defect's if a metal within 4.2 Å of the H has a good share of them, so their trap may be a new bond beside it. Some starts at −1 moved metals or an O by 1 to 3 Å to make room for one, and how fast such a form arises is unknown. The learned potential followed up only the first round of those starts, and only where that gave a new or lower form. A hop moves an O or H by over 1.5 Å to another site, or changes what an H is bonded to. It keeps any trapped electrons at every minimum and saddle on its way, and in r²SCAN has a barrier back of at least 0.15 eV. Its barrier is r²SCAN's highest saddle over the start, with no zero-point energy or correction for images. Where it has several, those within 0.1 eV of that one were tested too, and some lower ones, as where its prefactor is large. Its rate adds the waiting time over any of them that lengthens the wait by a quarter or more in some method. An untested one may still be the slowest. A rate is along that one way, and counts no time in any minimum but the start. A hop's end may fall further. A single hop may be undone, so these aren't the activation energies of diffusion. Climbing-image nudged elastic bands (NEBs) ran towards the likeliest neighbouring minima. A saddle was sought at each hump, and any that converged was relaxed down both sides, until saddles, or NEBs with no hump, joined the two ends, or a few rounds had run. The lowest hops found are given, with each sort of end in turn. Rates are from harmonic transition-state theory with quantum modes and no thermal expansion, times Skodje and Truhlar's tunnelling factor for a parabolic barrier. A prefactor is one saddle's rate divided by exp(−barrier/kT), so it includes the zero-point energy, which the barrier leaves out. Every method's rate has r²SCAN's prefactor, in which any other mode within 15 cm⁻¹ of zero counts as 15. The modes are the whole cell's, at the lower cutoff. Structures and charges are r²SCAN's. In, Ga and Zn count as bonded to O within 2.65, 2.35 and 2.5 Å, and to H within 2.45, 2.2 and 2.25. A bond to O is broken or made if it passes that by 0.15 Å on both sides. Coordinates are in Å from the O, the vacant site, the H or the middle of two H.", "film's_making": "The film is modelled by 7 cubic, periodic and stoichiometric cells of 162 atoms, with no surface and no hydrogen of their own. A learned potential cooled each from a melt, at 10 K/ps from 1,900 to 700 K, at no pressure. 1 more of this film's cells was dropped for beginning to crystallise. r²SCAN relaxed the cells to zero pressure, though a cube keeps a shear stress of about 1 GPa, and aged them: it put a vacancy (neutral, and +2) or a proton at each O, or a hydride beside each metal atom, relaxed, undid that and relaxed again, and kept any form that was over 0.04 eV lower with no O–O or metal–metal bond. A wider search can still find lower ones. A sputtered or ALD film isn't made so, and its structure may differ.", "known_errors": "At 34 sites r²SCAN's search was repeated with twice the effort and another seed. Of their 50 lowest barriers, 37 stayed within 0.05 eV. The rest moved by a median of 24%, and three several-fold, mostly as the defect began in another form. At the full cutoff and with opposite finite differences, 12 hops' r²SCAN prefactors moved by 0.08 of a decade (root mean square; 20%), but the harmonic approximation itself wasn't tested. Converged again in cells eight times as large, in r²SCAN at the lower cutoff, 61 barriers moved by 0.10 eV (root mean square; 12% of their mean), and most where the defect rearranges the film widely. Nine more had saddles whose filled level lay over r²SCAN's conduction edge or within 0.3 eV of it, and at least four of those ionised. Even with their electrons kept at the defect, the nine fell by 25% on average (17% in HSE06 at those structures), and two by over 75%. At the same structures, 31 r²SCAN barriers differed in VASP by 0.05 eV (root mean square; 6%). Against the RPA at the same structures, 36 barriers of defects with H were on average 12% lower in r²SCAN, and 7 to 8% in HSE06 and DD-PBE0, while HISS's scattered by 12%. For 24 of bare vacancies, the root mean square difference was 5% in HSE06 and DD-PBE0, 10% in r²SCAN and 14% in HISS.", "lab_check": "We found no measured barrier or rate that is known to be this defect's, so these values are unchecked. Models of films' anneals and transistors' drift that were built on like calculations have missed their tests against measurements.", "cell": {"atoms": "In30 Ga6 Zn36 O90", "side_Å": 12.76, "film's_density_g/cm³": 6.14}, "site": "cell 2, site 109 (InGaZn2), an O that was chosen at random, apart from its cell's others", "charges": [{"charge": "+1", "start": {"vacant_O_site_in_the_perfect_film": {"its_metals_(and_how_many_O_each_has)": "Ga at 1.90 Å (4 O), Zn at 1.97 Å (4 O), In at 2.11 Å (6 O), Zn at 2.12 Å (4 O)", "Bader_charge_e": -1.31, "electron's_potential_energy_over_the_mean_at_O_eV": -0.26}, "hydrogen_is": "H on metal", "hydrogen": [{"nearest_O_Å": 2.82, "its_metals": "Zn at 1.75 Å (3 O), In at 1.89 Å (5 O)", "Bader_charge_e": -0.43}]}, "search": "53 relaxations at neighbouring places, 42 NEBs and 55 saddles", "ionising": "It can give electrons to the conduction band, as it becomes a hydroxyl. In r²SCAN the lowest such way found has its top 1.38 eV over the start. That is only an upper bound, and has no rate, since the band lies well over its true edge at this k-point.", "hops": [{"hop": "H moves among the metals", "saddles_on_the_way": 1, "H_moves_Å": [2.85], "film's_change": {"furthest_move": "O by 0.88 Å", "move_over_0.5_Å": "3 O, 2 Zn and 1 In", "bonds_broken": "1 In–O and 1 Zn–O", "bonds_made": "1 Zn–O"}, "saddle": {"its_unstable_mode_moves_most": "H", "hydrogen": [{"nearest_O_Å": 2.744, "its_metals": "Zn at 1.57 Å (3 O)", "Bader_charge_e": -0.35}], "atoms_within_3.5_Å_of_the_moving_H_xyz": "H 0.00 0.00 0.00; Zn 1.05 -0.08 1.17; O 2.69 -0.51 0.15; O -1.59 2.27 -0.07; O -1.02 -2.81 -0.43; In 2.58 1.12 -1.27; Zn -0.74 0.45 3.00; O 1.22 1.12 2.67; O 1.21 -2.16 1.96; In -0.82 -2.83 1.59; O -1.54 -1.32 2.79; Zn 2.26 -2.58 0.37; Zn -0.97 0.07 -3.36", "imaginary_wavenumber_cm⁻¹": 132}, "end": {"hydrogen_is": "H on metal", "hydrogen": [{"nearest_O_Å": 2.726, "its_metals": "Zn at 1.61 Å (3 O), Zn at 1.72 Å (3 O)", "Bader_charge_e": -0.36}]}, "end_over_the_start_eV": {"r²SCAN": 0.37, "HSE06": 0.38, "DD-PBE0": 0.38, "HISS": 0.43, "HSE06, relaxed": 0.37}, "barrier_eV": {"r²SCAN": 0.59, "HSE06": 0.62, "DD-PBE0": 0.63, "HISS": 0.72, "HSE06, relaxed": 0.62}, "barrier's_range_across_methods": {"eV": 0.13, "percent_of_their_mean": 21}, "zero-point_change_eV": -0.05, "rates": {"100 °C": {"prefactor_THz": 24.0, "log10_of_the_rate_per_second": {"r²SCAN": 5.5, "HSE06": 4.9, "DD-PBE0": 4.8, "HISS": 3.7, "HSE06, relaxed": 5.0}, "range_in_decades": 1.8, "H's_rate_over_D's": 1.2}, "250 °C": {"prefactor_THz": 21.0, "log10_of_the_rate_per_second": {"r²SCAN": 7.7, "HSE06": 7.3, "DD-PBE0": 7.2, "HISS": 6.4, "HSE06, relaxed": 7.3}, "range_in_decades": 1.3, "H's_rate_over_D's": 1.2}, "400 °C": {"prefactor_THz": 19.0, "log10_of_the_rate_per_second": {"r²SCAN": 8.9, "HSE06": 8.6, "DD-PBE0": 8.6, "HISS": 7.9, "HSE06, relaxed": 8.6}, "range_in_decades": 1.0, "H's_rate_over_D's": 1.2}}}, {"hop": "from H on metal to a hydroxyl", "saddles_on_the_way": 6, "H_moves_Å": [2.3], "film's_change": {"furthest_move": "O by 2.22 Å", "move_over_0.5_Å": "12 O, 5 Zn, 1 Ga and 4 In", "bonds_broken": "6 In–O, 1 Ga–O and 7 Zn–O", "bonds_made": "6 In–O and 6 Zn–O"}, "saddle": {"its_unstable_mode_moves_most": "H", "hydrogen": [{"nearest_O_Å": 1.469, "its_metals": "Ga at 1.85 Å (3 O)", "Bader_charge_e": -0.03}], "atoms_within_3.5_Å_of_the_moving_H_xyz": "H 0.00 0.00 0.00; O -0.38 -1.20 0.76; Ga -0.46 1.70 -0.58; Zn 1.03 -0.58 1.97; In 2.22 0.78 -0.69; Zn -0.54 -2.27 -0.87; O -1.84 1.96 0.53; O 2.51 -0.86 0.76; O -1.20 1.73 -2.32; O 0.81 0.85 3.18; O -0.92 -1.85 -2.69; O 2.21 2.42 0.92; Zn -1.31 0.02 -3.23", "imaginary_wavenumber_cm⁻¹": 1249}, "end": {"hydrogen_is": "a hydroxyl", "hydrogen": [{"nearest_O_Å": 1.013, "next_O_Å": 1.56, "between_those_O_Å": 2.56, "nearest_O's_metals": "Zn at 1.94 Å (4 O), Zn at 1.95 Å (4 O)", "Bader_charge_e": 0.63}], "trapped_electrons": {"of_the_highest_filled_level": "Ga with 3 O has 18% (and gains 0.59 e), In with 5 O has 16% (and gains 0.54 e)", "closest_of_those_metals": "Ga–In at 2.64 Å, against 3.34 in the perfect film"}}, "end_over_the_start_eV": {"r²SCAN": -0.49, "HSE06": -0.64, "DD-PBE0": -0.62, "HISS": -0.53, "HSE06, relaxed": -0.64}, "barrier_eV": {"r²SCAN": 1.4, "HSE06": 1.49, "DD-PBE0": 1.53, "HISS": 1.91, "HSE06, relaxed": 1.49}, "barrier's_range_across_methods": {"eV": 0.52, "percent_of_their_mean": 33}, "zero-point_change_eV": -0.13, "rates": {"100 °C": {"prefactor_THz": 2600.0, "log10_of_the_rate_per_second": {"r²SCAN": -3.4, "HSE06": -4.7, "DD-PBE0": -5.2, "HISS": -10.4, "HSE06, relaxed": -4.7}, "range_in_decades": 7.0, "H's_rate_over_D's": 3.6}, "250 °C": {"prefactor_THz": 710.0, "log10_of_the_rate_per_second": {"r²SCAN": 1.4, "HSE06": 0.5, "DD-PBE0": 0.1, "HISS": -3.6, "HSE06, relaxed": 0.5}, "range_in_decades": 5.0, "H's_rate_over_D's": 2.1}, "400 °C": {"prefactor_THz": 440.0, "log10_of_the_rate_per_second": {"r²SCAN": 4.2, "HSE06": 3.5, "DD-PBE0": 3.2, "HISS": 0.3, "HSE06, relaxed": 3.5}, "range_in_decades": 3.9, "H's_rate_over_D's": 1.8}}}, {"hop": "from H on metal to a hydroxyl", "saddles_on_the_way": 7, "H_moves_Å": [3.5], "film's_change": {"furthest_move": "O by 1.77 Å", "move_over_0.5_Å": "11 O, 1 Ga, 6 Zn and 3 In", "bonds_broken": "5 In–O, 1 Ga–O and 7 Zn–O", "bonds_made": "3 In–O and 6 Zn–O"}, "saddle": {"its_unstable_mode_moves_most": "H", "hydrogen": [{"nearest_O_Å": 1.527, "its_metals": "Ga at 1.79 Å (3 O), In at 1.94 Å (4 O)", "Bader_charge_e": -0.15}], "atoms_within_3.5_Å_of_the_moving_H_xyz": "H 0.00 0.00 0.00; O 0.98 0.87 0.78; Ga -1.67 0.03 -0.64; In 1.11 -1.17 -1.08; O -1.79 1.80 -0.10; Zn 1.22 2.62 -0.14; Zn -0.40 -2.45 1.56; O -2.87 -0.62 0.53; O 1.24 -2.67 0.51; O 0.79 -0.11 -2.93; O -0.37 -1.03 2.85; In 0.49 0.97 2.91; O 3.04 -0.23 -1.06; In 3.13 0.55 0.93; O -2.26 -0.04 -2.43; Zn -0.72 1.11 -3.21", "imaginary_wavenumber_cm⁻¹": 1082}, "end": {"hydrogen_is": "a hydroxyl", "hydrogen": [{"nearest_O_Å": 1.015, "next_O_Å": 1.59, "between_those_O_Å": 2.6, "nearest_O's_metals": "Zn at 2.03 Å (4 O), In at 2.22 Å (5 O), In at 2.37 Å (6 O)", "Bader_charge_e": 0.62}], "trapped_electrons": {"of_the_highest_filled_level": "In with 4 O has 15% (and gains 0.61 e), Ga with 3 O has 15% (and gains 0.59 e)", "closest_of_those_metals": "In–Ga at 2.68 Å, against 3.34 in the perfect film"}}, "end_over_the_start_eV": {"r²SCAN": 0.02, "HSE06": -0.07, "DD-PBE0": -0.06, "HISS": 0.09, "HSE06, relaxed": -0.08}, "barrier_eV": {"r²SCAN": 1.44, "HSE06": 1.48, "DD-PBE0": 1.5, "HISS": 1.75, "HSE06, relaxed": 1.49}, "barrier's_range_across_methods": {"eV": 0.31, "percent_of_their_mean": 20}, "zero-point_change_eV": -0.08, "rates": {"100 °C": {"prefactor_THz": 1100.0, "log10_of_the_rate_per_second": {"r²SCAN": -4.4, "HSE06": -4.9, "DD-PBE0": -5.2, "HISS": -8.5, "HSE06, relaxed": -5.0}, "range_in_decades": 4.1, "H's_rate_over_D's": 2.5}, "250 °C": {"prefactor_THz": 540.0, "log10_of_the_rate_per_second": {"r²SCAN": 0.9, "HSE06": 0.5, "DD-PBE0": 0.3, "HISS": -2.1, "HSE06, relaxed": 0.4}, "range_in_decades": 2.9, "H's_rate_over_D's": 1.8}, "400 °C": {"prefactor_THz": 410.0, "log10_of_the_rate_per_second": {"r²SCAN": 3.8, "HSE06": 3.6, "DD-PBE0": 3.4, "HISS": 1.5, "HSE06, relaxed": 3.5}, "range_in_decades": 2.3, "H's_rate_over_D's": 1.6}}}]}], "note_on_the_runs": "A run of rough relaxations has up to four, with the time of all and the steps of the longest.", "run_times": ["rough r²SCAN relaxations of a search, in our DFT code, 18 runs (162 atoms): 427 to 714 s each on 8 vCPUs (AMD EPYC).", "rough r²SCAN bands, with their saddles and descents, in our DFT code, 42 runs (162 atoms): 139 to 2,021 s each on 8 vCPUs (AMD EPYC, Intel Xeon).", "r²SCAN saddle search and single point, in our DFT code, 4 runs (162 atoms): 296 to 322 s each on 8 vCPUs (AMD EPYC).", "single points in HSE06, DD-PBE0, HISS, with the search for lower states, in our DFT code, 6 runs (162 atoms): 36 to 52 s each on one H200.", "HSE06 saddle search and single point, in our DFT code, 3 runs (162 atoms): 26 to 38 s each on one H200.", "r²SCAN relaxation and single point, in our DFT code, 3 runs (162 atoms): 172 to 279 s each on 8 vCPUs (AMD EPYC).", "HSE06 relaxation and single point, in our DFT code, 3 runs (162 atoms): 20 to 26 s each on one H200.", "the whole cell's rough r²SCAN force constants, by finite differences, in our DFT code, 4 runs (162 atoms): 153 to 191 s each on one H200."]}